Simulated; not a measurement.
{"material": "amorphous Si₆₅Ta₃₅ oxynitride with 23% N", "family": "silicate, aluminate and oxynitride glasses", "design": {"Al": 0, "Mg": 0, "Sr": 0, "La": 0, "Y": 0, "Sc": 0, "Ta": 35, "Ti": 0, "nitrogen": 23}, "nominal_atomic_percent": {"Si": 22.03, "Ta": 11.86, "O": 50.9, "N": 15.21}, "method": "One small cell of this glass, which a learned potential quenched from the melt. r²SCAN in the DFT code relaxed the atoms without spin, in a cell whose volume the potential had set, and HSE06 was run on the result. A gap lies between a cell's highest filled and lowest empty levels at Γ, so tail and defect states count. The formation energy is from the elements' crystals and O₂ and N₂ molecules, with no correction. The quench is many orders of magnitude faster than any real melt's, and the glass has no hydrogen or pores, so a deposited film may be denser or lighter. This composition may crystallise, unmix or lose nitrogen when it is really melted.", "check_against_measurements": "None of these values has been checked against measurements.", "atoms_in_the_cell": {"N": 13, "O": 41, "Si": 19, "Ta": 9}, "shows_crystalline_order": false, "formation_energy_ev_per_atom": -2.35, "r2scan_gap_ev": 1.65, "hse06_gap_ev": 2.555, "relaxation": {"converged": true, "steps": 9, "energy_change_ev": -0.301, "largest_force_left_ev_per_angstrom": 0.027}, "structure_from_the_learned_potential": {"cubic_cell_side_angstrom": 10.65, "positions_angstrom": {"N": [[5.061, 4.463, 3.811], [9.555, 7.544, 1.956], [2.256, 8.647, 9.128], [6.795, 10.487, 9.091], [6.423, 1.99, 7.868], [6.072, 8.072, 8.078], [9.442, 1.047, 8.118], [1.833, 6.295, 9.95], [1.181, 9.812, 6.765], [1.357, 6.468, 6.883], [7.238, 3.537, 5.466], [4.573, 0.671, 0.058], [0.375, 4.57, 0.962]], "O": [[5.999, 5.923, 6.265], [5.641, 9.383, 5.724], [5.1, 8.863, 3.082], [5.38, 5.469, 1.432], [9.839, 2.618, 4.88], [1.351, 3.666, 9.123], [3.713, 7.823, 0.637], [8.459, 1.458, 3.015], [3.581, 6.514, 3.202], [1.814, 0.808, 8.913], [7.05, 3.374, 1.943], [4.916, 3.483, 6.267], [9.386, 10.629, 5.202], [4.434, 5.93, 8.405], [7.221, 5.766, 8.717], [0.909, 8.693, 3.966], [6.127, 0.867, 2.251], [2.557, 4.143, 2.488], [4.61, 2.904, 1.585], [6.77, 7.652, 1.586], [2.522, 4.681, 4.987], [8.176, 3.497, 9.579], [3.983, 10.206, 7.798], [1.278, 8.421, 1.227], [3.749, 2.403, 8.83], [3.686, 7.919, 6.836], [8.382, 5.806, 0.508], [10.282, 10.242, 2.382], [0.452, 6.025, 3.66], [2.126, 2.401, 0.464], [5.686, 1.2, 5.176], [8.012, 1.371, 0.417], [8.675, 8.954, 7.701], [8.139, 8.252, 10.101], [1.211, 0.642, 4.514], [3.203, 9.796, 4.95], [9.958, 5.38, 9.218], [8.791, 4.654, 3.468], [3.751, 0.684, 2.835], [0.497, 2.403, 2.516], [9.709, 4.86, 5.909]], "Si": [[4.937, 8.887, 7.057], [8.177, 7.471, 0.858], [7.432, 1.774, 1.852], [5.799, 4.543, 5.385], [4.634, 1.273, 1.6], [2.209, 10.046, 8.164], [6.137, 2.362, 6.236], [0.186, 8.735, 2.427], [1.448, 3.337, 1.619], [5.933, 6.344, 7.878], [3.395, 4.94, 3.626], [1.593, 9.81, 5.028], [8.402, 5.076, 9.607], [2.262, 2.326, 9.479], [7.41, 8.945, 8.785], [2.174, 7.845, 0.002], [8.817, 3.845, 4.948], [5.586, 4.045, 2.19], [0.737, 4.983, 9.932]], "Ta": [[10.225, 1.136, 3.637], [7.946, 1.596, 9.121], [0.828, 5.429, 5.46], [9.898, 5.59, 2.269], [2.708, 6.861, 8.138], [4.879, 7.297, 1.98], [4.813, 10.386, 4.193], [5.032, 0.855, 8.952], [9.817, 10.272, 6.947]]}}, "structure_relaxed_by_dft": {"cubic_cell_side_angstrom": 10.65, "positions_angstrom": {"N": [[5.064, 4.469, 3.8], [9.553, 7.544, 1.972], [2.236, 8.63, 9.138], [6.79, 10.496, 8.988], [6.404, 2.116, 7.935], [6.077, 8.046, 8.104], [9.436, 1.075, 7.984], [1.87, 6.288, 9.948], [1.181, 9.842, 6.766], [1.354, 6.421, 6.88], [7.208, 3.543, 5.459], [4.55, 0.607, 0.099], [0.382, 4.579, 0.96]], "O": [[6.013, 5.936, 6.242], [5.634, 9.412, 5.791], [5.104, 8.836, 3.139], [5.339, 5.47, 1.436], [9.771, 2.54, 4.914], [1.329, 3.673, 9.107], [3.728, 7.829, 0.634], [8.537, 1.482, 2.865], [3.568, 6.525, 3.199], [1.766, 0.789, 8.946], [7.036, 3.378, 1.937], [4.889, 3.537, 6.278], [9.429, 10.556, 5.158], [4.441, 5.905, 8.363], [7.235, 5.731, 8.705], [0.936, 8.68, 3.99], [6.13, 0.881, 2.303], [2.577, 4.176, 2.44], [4.608, 2.877, 1.58], [6.751, 7.656, 1.55], [2.508, 4.647, 4.949], [8.329, 3.509, 9.561], [3.97, 10.226, 7.862], [1.289, 8.391, 1.264], [3.703, 2.388, 8.824], [3.664, 7.962, 6.905], [8.394, 5.807, 0.522], [10.301, 10.229, 2.395], [0.459, 6.016, 3.639], [2.087, 2.39, 0.465], [5.615, 1.234, 5.245], [7.855, 1.384, 0.31], [8.676, 8.926, 7.679], [8.164, 8.26, 10.099], [1.236, 0.621, 4.466], [3.228, 9.798, 4.975], [9.987, 5.467, 9.212], [8.82, 4.647, 3.484], [3.756, 0.66, 2.876], [0.543, 2.449, 2.597], [9.75, 4.822, 5.885]], "Si": [[4.949, 8.912, 7.126], [8.181, 7.476, 0.858], [7.418, 1.777, 1.798], [5.787, 4.555, 5.374], [4.635, 1.246, 1.643], [2.198, 10.043, 8.186], [6.089, 2.405, 6.29], [0.199, 8.729, 2.457], [1.451, 3.339, 1.625], [5.952, 6.328, 7.864], [3.4, 4.943, 3.604], [1.608, 9.818, 5.036], [8.443, 5.09, 9.596], [2.232, 2.316, 9.478], [7.42, 8.953, 8.778], [2.169, 7.841, 0.015], [8.8, 3.81, 4.958], [5.577, 4.041, 2.174], [0.742, 5.001, 9.928]], "Ta": [[10.234, 1.135, 3.639], [7.951, 1.636, 9.017], [0.846, 5.408, 5.447], [9.899, 5.58, 2.257], [2.725, 6.825, 8.138], [4.877, 7.304, 1.988], [4.836, 10.38, 4.231], [5.014, 0.883, 9.014], [9.806, 10.245, 6.921]]}}, "run_times": ["a learned potential's quench at 7 K/ps in LAMMPS, 4 melts to a run, 4 runs (398 to 401 atoms): 5,250 to 5,423 s each on 4 vCPUs (AMD EPYC).", "a learned potential's quench of 6 small cells in LAMMPS (80 atoms): 223 s on 4 vCPUs (AMD EPYC).", "r²SCAN relaxation, 6 runs (80 to 82 atoms): 44 to 96 s each on 16 vCPUs (AMD EPYC, Intel Xeon).", "r²SCAN single point, 6 runs (80 to 82 atoms): 9 to 11 s each on 16 vCPUs (AMD EPYC).", "HSE06 single point, 6 runs (80 to 82 atoms): 19 to 72 s each on 16 vCPUs (AMD EPYC, Intel Xeon)."]}